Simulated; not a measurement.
{"formula": "Y2InSi", "space_group": "P2_1/m", "property": "orbital make-up of the electronic states", "method": {"name": "r²SCAN, with Löwdin's projections of the states", "program": "our DFT code", "known_error": "In our tests on 61 crystals, our DFT code and VASP agreed within 0.05 eV on a centre and 1 point on a share nine times in ten, but another choice of orbitals often changes a share by 10 to 60% of itself, and typically moves a centre by 0.1 eV, or by 0.3 for an early metal's d and 0.7 for a metal's p."}, "notes": ["Our DFT code projects the states on free atoms' orbitals, made orthogonal by Löwdin's method, and our own script averages over energy, so counts and shares are approximate.", "A shell's centre is the mean energy of the middle 80% of its filled states, over all its element's atoms, and its marks are the means around their 10% and 90% points. Its count includes its share of the bonds, so a formally empty shell has one too.", "Energies are from the Fermi level, and states are counted down to −17 eV. A shell may have gaps between its marks, so its centre is a mean and needn't be a level. Weight in a distant band can pull a mark far out, and the centre too.", "Densities of states are of both spins, and are converged to about 5%, except beside narrow peaks and in dips. Those at the Fermi level are averaged over about 0.1 eV, so beside a steep edge they take in its tail.", "The rest of the states lies in shells that aren't named, such as most elements' outer s, or in no orbital, as between the atoms. Most metals' empty p shells aren't projected on, so their neighbours' counts and shares take in part of that weight.", "The d shell of Y is wide enough to take in part of the neighbours' states, so its weight in the filled states and at the Fermi level can be too high.", "These states are calculated without spin–orbit coupling, which would split In 5p."], "values": {"filled_shells": {"Y 4d": {"electrons_per_atom": 2.0, "centre_eV": -1.75, "lower_mark_eV": -5.9, "upper_mark_eV": -0.2}, "In 5s": {"electrons_per_atom": 1.1, "centre_eV": -5.76, "lower_mark_eV": -8.7, "upper_mark_eV": -2.5}, "In 5p": {"electrons_per_atom": 2.4, "centre_eV": -2.14, "lower_mark_eV": -6.4, "upper_mark_eV": -0.7}, "Si 3p": {"electrons_per_atom": 3.1, "centre_eV": -2.38, "lower_mark_eV": -5.0, "upper_mark_eV": -1.1}}, "states_at_the_fermi_level_per_eV_per_atom": 0.64, "mean_states_per_eV_per_atom_in_ranges_from_the_fermi_level": {"−1.5 to 0 eV": 0.65, "−0.3 to 0 eV": 0.69, "0 to 0.3 eV": 0.56, "0 to 1.5 eV": 0.49}, "shares_at_the_fermi_level_percent": {"Y 4d": 76, "In 5p": 12, "Si 3p": 6, "the rest": 5}, "states_at_the_fermi_level_per_eV_per_atom_of_its_element": {"Y 4d": 0.97, "In 5s": 0.01, "In 5p": 0.32, "Si 3p": 0.16}}, "structure": {"cell": {"a": 5.982, "b": 4.07, "c": 8.634, "beta": 107.54}, "sites": [["Y", "2e", 0.1899, 0.25, 0.4185], ["Y", "2e", 0.7253, 0.25, 0.9398], ["In", "2e", 0.6248, 0.25, 0.2905], ["Si", "2e", 0.1278, 0.25, 0.7936]], "relaxed_in": "r²SCAN", "starting_structure": "a guess, made by putting other elements into a known structure and scaling its cell"}, "ground_state": {"method": "r²SCAN", "program": "our DFT code", "energy_above_hull_meV_per_atom": 41, "magnetic_order": "none"}, "notes_on_the_results": {"notes": ["Within 1.5 eV of the Fermi level the density of states, per eV and atom and averaged over about 0.1 eV, is highest (1.15) at −1.00 eV. It stays above half of that from −1.18 to −0.83 eV. Within 1.5 eV of the Fermi level it is lowest (0.33) at −0.65 eV."]}, "run_times": {"this_property": ["Our DFT code, r²SCAN single point with density of states (8 atoms, 270 k-points, 1,536-point k-mesh for the density of states): 29 s on 16 vCPUs (AMD EPYC)."]}}